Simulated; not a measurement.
{"material": "Pm-3m FeCo(110) on Imma SiB₃(110)", "family": "metals on semiconductors and insulators", "design": {"substrate": "SiB3", "film": "FeCo", "fit": 1}, "method": "One abrupt interface between two stoichiometric slabs in vacuum, at 0 K, with the film strained to the substrate. Indices are on the axes of each space group's standard setting. Each crystal was relaxed beforehand in r²SCAN+rVV10 in VASP. The learned potential PET-MAD ranked its faces and endings, and with D3 chose the arrangement, and but for magnetic metals and some other magnets set the film's thinning and inner displacements and each slab's far face, which DFT holds as they are. r²SCAN+rVV10 in our DFT code (PAW, 480 eV, dipole correction) relaxed up to 6 Å on each side of the interface, and the same atoms of each slab alone, for up to three pairs of endings. The values are those of the pair with the highest work of separation less the cost of its two cuts, which is the potential's less what the bare slabs gain in DFT. Band edges are those of the unstrained bulk crystals in HSE06, plus any spin–orbit shift from r²SCAN in VASP, lined up by the atoms' potentials in each slab's middle, and followed to the interface along any field there.", "check_against_measurements": {"summary": "The barriers were compared with published measurements on 249 pairs, whatever face was measured and with a pair's two barriers related by its measured gap, and were 0.45 eV off for electrons and 0.53 for holes (root mean square), with the largest misses on wide gaps. Their differences between two substrates under one metal beat predicting none, though for electrons only narrowly without the gaps of over 5 eV, but those between two metals on one substrate didn't: they were 0.44 eV off against 0.38, though 70% of those measured at 0.2 eV or more had the right sign. The works were compared with those of 62 pairs, mostly from liquid drops on ceramics or glass and then raised by 28% (the median by which the solid metals' calculated surface energies exceed their liquids' measured surface tensions), and were 0.76 J/m² too high on average, most of all on nitrides, SiC and diamond, and their differences were worse than predicting none (1.04 against 0.54 J/m²). The dipole is unchecked. Where two metals' barriers were calculated to differ by 0.65 eV or more, the measured difference was typically a third of that, so a ranking of metals is the calculation's, and may not hold in real contacts. The 25 electron barriers that were calculated at 0.6 eV or less, with 1.5 eV or more for holes, were 0.5 eV too low on average. About a fifth of the library was added after this comparison: most of its magnets, ordered alloys and semimetals, every crystal of over 24 atoms, and those with Pr, Nd or a noble gas. Eleven electron barriers with those metals, seven of them Cr's, were then 0.77 eV off, or 0.43 without Cr on BN, which was 2.2 eV too low. Three more were stopped unfinished.", "properties": {"electron barrier": {"bar": "missed, with an error in a change of substrate of 0.63 eV, against a bar of 0.40 and 1.31 for predicting no change", "least_change_taken_as_resolved": "0.65 eV"}, "hole barrier": {"bar": "missed, with an error in a change of substrate of 0.80 eV, against a bar of 0.40 and 1.71 for predicting no change", "least_change_taken_as_resolved": "0.8 eV"}}, "failed": {"a barrier's change between two metals on one substrate": "an error of 0.44 eV, against a bar of 0.40 and 0.38 for predicting no change", "work of separation": "an error in a change of 1.04 J/m², against a bar of 0.45 and 0.54 for predicting no change"}}, "known_limit": "Against measurements of liquid metals on crystals with a gap, this method's works of separation did worse than predicting no change. They are those of ideal, clean faces, and can be many times the measured ones, above all on diamond, SiC and nitrides. Our DFT code often warns that a k-mesh, which is shifted off Γ, lacks the crystal's symmetry. For 107 bulk crystals with that warning, the HSE06 gaps were within 0.1 eV of VASP's. Its effect on the slabs is untested.", "warnings": ["Only those faces of SiB₃ that have small cells were tried, so it may have one of lower energy.", "Nothing tests how far the two crystals would react in time, or whether this interface could be grown. Other faces, endings or oxygen contents can give very different values."], "caution": "Some of these results are doubtful; see the notes after them.", "substrate": {"formula": "SiB3", "space_group": "Imma", "lattice_lengths_A": [8.352, 12.542, 6.2], "face": "(110)", "cells_in_the_ending": 1, "outer_planes_before_relaxing": "B, SiB₂ at 0.4 Å, B₂ at 1.1 Å, Si₂B₂ at 1.6 Å", "on_the_relaxed_bare_face": "each element's outermost atom lies at a depth of 0.0 Å for B and 0.7 Å for Si", "hse06_gap_eV": 2.19, "r2scan_rvv10_gap_without_spin_orbit_coupling_eV": 1.53, "spin_orbit_coupling_included": false, "bare_ionisation_energy_eV": 5.45, "bare_electron_affinity_eV": 3.26}, "film": {"formula": "FeCo", "space_group": "Pm-3m", "lattice_lengths_A": [2.828, 2.828, 2.828], "face": "(110)", "cells_in_the_ending": 1, "outer_planes_before_relaxing": "FeCo, FeCo at 2.0 Å", "on_the_relaxed_bare_face": "each element's outermost atom lies at a depth of 0.0 Å for Fe and 0.1 Å for Co", "note": "The lattice lengths are the unstrained crystal's, and the bare levels the strained film's.", "bare_work_function_eV": 4.97}, "fit": "8 cells of FeCo(110) on 2 of SiB₃(110), with [1-10] along [1-11], in 93.4 Å² and 320 atoms; the film is strained by +4.5% and −1.2% in the plane and −1.8% along its normal", "values": {"electron_barrier_eV": 0.92, "hole_barrier_eV": 1.27, "work_of_separation_J_per_m2": 3.29, "shortest_distance_across_A": 2.0, "interface_dipole_eV": 0.79}, "standard_errors": {}, "definitions": {"electron_barrier_eV": "The substrate's conduction edge less the Fermi level.", "hole_barrier_eV": "The Fermi level less the substrate's valence edge.", "work_of_separation_J_per_m2": "The energy to part the interface into two relaxed slabs, with the film still strained.", "shortest_distance_across_A": "The shortest distance between an atom of the substrate and one of the film.", "interface_dipole_eV": "How far joining raises the film's levels against the substrate's, from where a common vacuum level puts them."}, "search": ["the learned potential PET-MAD, with D3's dispersion, relaxed 32 placings, and has a work of separation of 3.98 J/m² for this one", "SiB₃ ends, before relaxing and in one cell of its face, in B, SiB₂ at 0.4 Å, B₂ at 1.1 Å, Si₂B₂ at 1.6 Å", "FeCo ends, before relaxing and in one cell of its face, in FeCo, FeCo at 2.0 Å", "the potential has no spin, and was given Cr in place of Fe and Ni in place of Co", "in the search, ferromagnetic FeCo kept its bulk's structure throughout"], "other_endings": [], "bonding": "shortest distance across 2.00 Å (Co–B, the film's atom first); contacts within 1.17 times their covalent radii and 0.7 Å of both atoms' shortest: Co–B 5.4 per nm² at 2.00–2.09 Å, Fe–B 11.8 per nm² at 2.02–2.40 Å, Co–Si 3.2 per nm² at 2.29–2.64 Å, Fe–Si 5.4 per nm² at 2.44–2.79 Å", "structure": {"cell_A": [[3.1, 7.534, 0.0], [-9.299, 7.534, 0.0], [0.0, 0.0, 48.0]], "symbols": "B B B Si B B Si B B Si B B Si B B B B B B Si B B Si B B Si B B Si B B B B B B Si B B Si B B Si B B Si B B B B B B Si B B Si B B Si B B Si B B B B B B Si B B Si B B Si B B Si B B B B B B Si B B Si B B Si B B Si B B B B B B Si B B Si B B Si B B Si B B B B B B Si B B Si B B Si B B Si B B B B B B Si B B Si B B Si B B Si B B B B B B Si B B Si B B Si B B Si B B B B B B Si B B Si B B Si B B Si B B B B B B Si B B Si B B Si B B Si B B B B B B Si B B Si B B Si B B Si B B B B B B Si B B Si B B Si B B Si B B B Fe Co Fe Co Fe Co Fe Co Fe Co Fe Co Fe Co Fe Co Fe Co Fe Co Fe Co Fe Co Fe Co Fe Co Fe Co Fe Co Fe Co Fe Co Fe Co Fe Co Fe Co Fe Co Fe Co Fe Co Fe Co Fe Co Fe Co Fe Co Fe Co Fe Co Fe Co Fe Co Fe Co Fe Co Fe Co Fe Co Fe Co Fe Co Fe Co Fe Co Fe Co Fe Co Fe Co Fe Co Fe Co Fe Co Fe Co Fe Co", "substrate_atoms": 224, "positions_from_the_learned_potential_A": [[-6.2, 9.46, 6.6], [-5.36, 8.09, 6.83], [-6.98, 8.06, 6.84], [0.01, 3.08, 7.17], [-4.73, 9.58, 7.43], [-7.66, 9.53, 7.47], [-6.58, 12.47, 8.05], [-6.18, 10.51, 7.97], [0.04, 7.03, 7.95], [0.41, 5.08, 8.14], [-4.71, 8.0, 8.42], [-7.59, 7.96, 8.45], [-6.15, 14.57, 8.89], [-5.2, 9.56, 9.17], [-7.15, 9.53, 9.2], [-6.15, 8.05, 9.48], [0.04, 4.18, 9.95], [-0.95, 2.71, 10.25], [0.98, 2.67, 10.28], [-6.19, 12.68, 10.46], [-1.38, 4.28, 10.97], [1.42, 4.22, 11.02], [0.41, 7.19, 11.32], [0.02, 5.19, 11.47], [-0.01, 1.8, 11.49], [2.72, 7.33, 11.6], [-4.52, 10.31, 11.96], [-7.91, 10.25, 12.0], [-6.22, 9.41, 12.55], [-0.96, 4.32, 12.68], [0.96, 4.29, 12.71], [-0.02, 2.83, 13.03], [-6.22, 14.01, 13.4], [-5.24, 12.55, 13.73], [-7.16, 12.52, 13.75], [-0.02, 7.42, 13.88], [-1.71, 6.59, 14.44], [1.68, 6.53, 14.47], [-0.39, 1.96, 14.83], [3.08, 7.5, 14.94], [-6.18, 11.65, 14.97], [-5.81, 9.66, 15.08], [-1.68, 5.09, 15.44], [1.71, 5.03, 15.47], [0.02, 4.2, 16.03], [-2.14, 6.64, 16.16], [2.14, 6.6, 16.18], [-6.18, 12.68, 16.51], [-6.18, 8.79, 16.88], [-0.96, 7.33, 17.2], [0.96, 7.3, 17.22], [0.02, 2.2, 17.35], [-7.59, 8.9, 17.91], [-4.78, 8.85, 17.95], [-5.81, 11.81, 18.3], [-6.18, 9.81, 18.42], [-0.02, 6.43, 18.44], [-0.39, 4.44, 18.56], [-1.42, 7.4, 18.91], [1.39, 7.35, 18.95], [-6.22, 14.04, 19.5], [-7.16, 8.95, 19.64], [-5.24, 8.92, 19.66], [-0.02, 7.46, 19.98], [-0.02, 3.57, 20.35], [-8.34, 9.64, 20.68], [-4.06, 9.61, 20.7], [-6.22, 12.05, 20.83], [1.39, 3.68, 21.39], [-1.42, 3.63, 21.42], [-0.39, 6.59, 21.78], [-0.02, 4.6, 21.89], [0.02, 1.21, 21.92], [-2.71, 6.76, 22.03], [-7.88, 9.72, 22.39], [-4.49, 9.66, 22.42], [-6.18, 8.82, 22.98], [0.96, 3.73, 23.11], [-0.96, 3.7, 23.13], [0.02, 2.24, 23.46], [-6.18, 13.42, 23.83], [-7.16, 11.96, 24.15], [-5.24, 11.93, 24.18], [0.02, 6.83, 24.31], [1.71, 6.0, 24.86], [-1.68, 5.94, 24.9], [0.39, 1.36, 25.24], [-6.17, 14.45, 25.35], [-6.23, 11.07, 25.39], [-6.6, 9.09, 25.45], [1.67, 4.51, 25.86], [-1.73, 4.44, 25.91], [-0.02, 3.61, 26.43], [2.16, 6.07, 26.57], [-2.16, 6.02, 26.6], [-6.25, 12.08, 26.92], [-6.19, 8.22, 27.22], [0.99, 6.76, 27.61], [-0.98, 6.7, 27.63], [-0.02, 1.7, 27.85], [-4.8, 8.34, 28.29], [-7.62, 8.3, 28.25], [-6.58, 11.18, 28.74], [-6.2, 9.25, 28.68], [0.06, 5.71, 28.62], [0.36, 3.75, 29.26], [1.44, 6.71, 29.37], [-1.33, 6.6, 29.36], [-6.1, 13.22, 29.61], [-5.39, 8.32, 30.0], [-7.26, 8.62, 29.87], [0.0, 6.06, 30.25], [0.0, 9.46, 6.6], [0.84, 8.09, 6.83], [-0.78, 8.06, 6.84], [-3.09, 10.61, 7.17], [-1.63, 2.04, 7.43], [-1.46, 9.53, 7.47], [-3.48, 4.94, 8.05], [-3.08, 2.97, 7.97], [-6.16, 7.03, 7.95], [-5.79, 5.08, 8.14], [1.49, 8.0, 8.42], [-1.39, 7.96, 8.45], [-3.05, 7.03, 8.89], [-2.1, 2.02, 9.17], [-0.95, 9.53, 9.2], [0.05, 8.05, 9.48], [-3.06, 11.72, 9.95], [-4.05, 10.24, 10.25], [-2.12, 10.2, 10.28], [-3.09, 5.14, 10.46], [-4.48, 11.81, 10.97], [-4.78, 4.22, 11.02], [-5.79, 7.19, 11.32], [-6.18, 5.19, 11.47], [-3.11, 9.33, 11.49], [-3.48, 7.33, 11.6], [-1.42, 2.77, 11.96], [-1.71, 10.25, 12.0], [-0.02, 9.41, 12.55], [-4.06, 11.86, 12.68], [-5.24, 4.29, 12.71], [-3.12, 10.37, 13.03], [-3.12, 6.47, 13.4], [-2.14, 5.02, 13.73], [-4.06, 4.98, 13.75], [-6.22, 7.42, 13.88], [-7.91, 6.59, 14.44], [-4.52, 6.53, 14.47], [-3.49, 9.49, 14.83], [-3.12, 7.5, 14.94], [-3.08, 4.12, 14.97], [0.39, 9.66, 15.08], [-4.78, 12.62, 15.44], [-4.49, 5.03, 15.47], [-3.08, 11.73, 16.03], [-5.24, 14.17, 16.16], [-4.06, 6.6, 16.18], [-3.08, 5.15, 16.51], [0.02, 8.79, 16.88], [-7.16, 7.33, 17.2], [-5.24, 7.3, 17.22], [-3.08, 9.74, 17.35], [-1.39, 8.9, 17.91], [1.42, 8.85, 17.95], [-2.71, 4.27, 18.3], [0.02, 9.81, 18.42], [-6.22, 6.43, 18.44], [-3.49, 11.98, 18.56], [-7.62, 7.4, 18.91], [-4.81, 7.35, 18.95], [-3.12, 6.51, 19.5], [-0.96, 8.95, 19.64], [0.96, 8.92, 19.66], [-6.22, 7.46, 19.98], [-3.12, 11.1, 20.35], [-2.14, 9.64, 20.68], [-0.96, 2.08, 20.7], [-3.12, 4.52, 20.83], [-1.71, 11.22, 21.39], [-4.52, 11.16, 21.42], [-6.59, 6.59, 21.78], [-3.12, 12.13, 21.89], [-3.08, 8.75, 21.92], [-5.81, 14.29, 22.03], [-1.68, 9.72, 22.39], [-1.39, 2.13, 22.42], [0.02, 8.82, 22.98], [-2.14, 11.27, 23.11], [-4.06, 11.23, 23.13], [-3.08, 9.78, 23.46], [-3.08, 5.88, 23.83], [-4.06, 4.43, 24.15], [-2.14, 4.39, 24.18], [-6.18, 6.83, 24.31], [-4.49, 6.0, 24.86], [-4.78, 13.47, 24.9], [-2.71, 8.9, 25.28], [-3.08, 6.91, 25.35], [-3.13, 3.53, 25.4], [-0.4, 9.07, 25.54], [-4.53, 4.5, 25.86], [-4.82, 11.96, 25.91], [-3.11, 11.11, 26.45], [-4.05, 6.04, 26.56], [-5.25, 13.54, 26.6], [-3.14, 4.52, 26.93], [-0.02, 8.22, 27.36], [-5.2, 6.77, 27.55], [-7.15, 6.73, 27.61], [-3.06, 9.21, 27.98], [1.41, 8.3, 28.4], [-1.38, 8.2, 28.51], [-3.55, 3.67, 28.79], [-0.0, 9.22, 28.94], [-6.15, 5.85, 28.75], [-2.79, 11.37, 29.16], [-4.7, 6.86, 29.24], [-7.57, 6.84, 29.37], [-3.09, 5.77, 29.78], [1.11, 8.51, 30.09], [-0.79, 8.2, 30.19], [-6.03, 6.69, 30.22], [-2.34, 4.07, 41.4], [-1.37, 10.19, 41.4], [-0.02, 9.72, 39.44], [-3.7, 4.54, 39.44], [-2.34, 4.07, 37.47], [-1.37, 10.19, 37.47], [-0.02, 9.72, 35.51], [-3.7, 4.54, 35.51], [-2.34, 4.07, 33.55], [-1.37, 10.19, 33.55], [-0.02, 9.72, 31.58], [-3.7, 4.54, 31.58], [-0.79, 7.84, 41.4], [-2.92, 6.43, 41.4], [-1.57, 5.96, 39.44], [-2.15, 8.31, 39.44], [-0.79, 7.84, 37.47], [-2.92, 6.43, 37.47], [-1.57, 5.96, 35.51], [-2.15, 8.31, 35.51], [-0.79, 7.84, 33.55], [-2.92, 6.43, 33.55], [-1.57, 5.96, 31.58], [-2.15, 8.31, 31.58], [-3.5, 8.78, 41.4], [-5.63, 7.37, 41.4], [-4.28, 6.9, 39.44], [-4.86, 9.25, 39.44], [-3.5, 8.78, 37.47], [-5.63, 7.37, 37.47], [-4.28, 6.9, 35.51], [-4.86, 9.25, 35.51], [-3.5, 8.78, 33.55], [-5.63, 7.37, 33.55], [-4.28, 6.9, 31.58], [-4.86, 9.25, 31.58], [-5.05, 5.01, 41.4], [-4.08, 11.14, 41.4], [-2.73, 10.66, 39.44], [-6.41, 5.48, 39.44], [-5.05, 5.01, 37.47], [-4.08, 11.14, 37.47], [-2.73, 10.66, 35.51], [-6.41, 5.48, 35.51], [-5.05, 5.01, 33.55], [-4.08, 11.14, 33.55], [-2.73, 10.66, 31.58], [-6.41, 5.48, 31.58], [-6.22, 9.72, 41.4], [-8.35, 8.31, 41.4], [-6.99, 7.84, 39.44], [-7.57, 10.19, 39.44], [-6.22, 9.72, 37.47], [-8.35, 8.31, 37.47], [-6.99, 7.84, 35.51], [-7.57, 10.19, 35.51], [-6.22, 9.72, 33.55], [-8.35, 8.31, 33.55], [-6.99, 7.84, 31.58], [-7.57, 10.19, 31.58], [-4.67, 13.49, 41.4], [-6.8, 12.08, 41.4], [-5.44, 11.61, 39.44], [-6.02, 13.96, 39.44], [-4.67, 13.49, 37.47], [-6.8, 12.08, 37.47], [-5.44, 11.61, 35.51], [-6.02, 13.96, 35.51], [-4.67, 13.49, 33.55], [-6.8, 12.08, 33.55], [-5.44, 11.61, 31.58], [-6.02, 13.96, 31.58], [0.37, 3.13, 41.4], [-1.76, 1.72, 41.4], [-0.4, 1.25, 39.44], [-0.98, 3.6, 39.44], [0.37, 3.13, 37.47], [-1.76, 1.72, 37.47], [-0.4, 1.25, 35.51], [-0.98, 3.6, 35.51], [0.37, 3.13, 33.55], [-1.76, 1.72, 33.55], [-0.4, 1.25, 31.58], [-0.98, 3.6, 31.58], [1.92, 6.9, 41.4], [-0.21, 5.48, 41.4], [1.15, 5.01, 39.44], [0.57, 7.37, 39.44], [1.92, 6.9, 37.47], [-0.21, 5.48, 37.47], [1.15, 5.01, 35.51], [0.57, 7.37, 35.51], [1.92, 6.9, 33.55], [-0.21, 5.48, 33.55], [1.15, 5.01, 31.58], [0.57, 7.37, 31.58]], "relaxed_positions_A": [[-6.2, 9.46, 6.6], [-5.36, 8.09, 6.83], [-6.98, 8.06, 6.84], [0.01, 3.08, 7.17], [-4.73, 9.58, 7.43], [-7.66, 9.53, 7.47], [-6.58, 12.47, 8.05], [-6.18, 10.51, 7.97], [0.04, 7.03, 7.95], [0.41, 5.08, 8.14], [-4.71, 8.0, 8.42], [-7.59, 7.96, 8.45], [-6.15, 14.57, 8.89], [-5.2, 9.56, 9.17], [-7.15, 9.53, 9.2], [-6.15, 8.05, 9.48], [0.04, 4.18, 9.95], [-0.95, 2.71, 10.25], [0.98, 2.67, 10.28], [-6.19, 12.68, 10.46], [-1.38, 4.28, 10.97], [1.42, 4.22, 11.02], [0.41, 7.19, 11.32], [0.02, 5.19, 11.47], [-0.01, 1.8, 11.49], [2.72, 7.33, 11.6], [-4.52, 10.31, 11.96], [-7.91, 10.25, 12.0], [-6.22, 9.41, 12.55], [-0.96, 4.32, 12.68], [0.96, 4.29, 12.71], [-0.02, 2.83, 13.03], [-6.22, 14.01, 13.4], [-5.24, 12.55, 13.73], [-7.16, 12.52, 13.75], [-0.02, 7.42, 13.88], [-1.71, 6.59, 14.44], [1.68, 6.53, 14.47], [-0.39, 1.96, 14.83], [3.08, 7.5, 14.94], [-6.18, 11.65, 14.97], [-5.81, 9.66, 15.08], [-1.68, 5.09, 15.44], [1.71, 5.03, 15.47], [0.02, 4.2, 16.03], [-2.14, 6.64, 16.16], [2.14, 6.6, 16.18], [-6.18, 12.68, 16.51], [-6.18, 8.79, 16.88], [-0.96, 7.33, 17.2], [0.96, 7.3, 17.22], [0.02, 2.2, 17.35], [-7.59, 8.9, 17.91], [-4.78, 8.85, 17.95], [-5.81, 11.81, 18.3], [-6.18, 9.81, 18.42], [-0.02, 6.43, 18.44], [-0.39, 4.44, 18.56], [-1.42, 7.4, 18.91], [1.39, 7.35, 18.95], [-6.22, 14.04, 19.5], [-7.16, 8.95, 19.64], [-5.24, 8.92, 19.66], [-0.02, 7.46, 19.98], [-0.02, 3.57, 20.35], [-8.34, 9.64, 20.68], [-4.06, 9.61, 20.7], [-6.22, 12.05, 20.83], [1.39, 3.68, 21.39], [-1.42, 3.63, 21.42], [-0.39, 6.59, 21.78], [-0.02, 4.6, 21.89], [0.02, 1.21, 21.92], [-2.71, 6.76, 22.03], [-7.88, 9.72, 22.39], [-4.49, 9.66, 22.42], [-6.18, 8.82, 22.98], [0.96, 3.73, 23.11], [-0.96, 3.7, 23.13], [0.02, 2.24, 23.46], [-6.18, 13.42, 23.83], [-7.16, 11.96, 24.15], [-5.24, 11.93, 24.18], [0.02, 6.83, 24.31], [1.71, 6.0, 24.86], [-1.68, 5.94, 24.9], [0.39, 1.36, 25.26], [-6.18, 14.45, 25.35], [-6.22, 11.07, 25.39], [-6.59, 9.09, 25.5], [1.67, 4.5, 25.86], [-1.72, 4.44, 25.91], [-0.02, 3.6, 26.44], [2.15, 6.06, 26.57], [-2.15, 6.02, 26.61], [-6.25, 12.08, 26.93], [-6.17, 8.24, 27.28], [0.98, 6.75, 27.6], [-0.97, 6.72, 27.65], [-0.0, 1.73, 27.91], [-4.76, 8.37, 28.34], [-7.61, 8.3, 28.33], [-6.57, 11.25, 28.79], [-6.18, 9.29, 28.79], [0.06, 5.76, 28.77], [0.33, 3.77, 29.28], [1.5, 6.71, 29.26], [-1.36, 6.68, 29.37], [-6.11, 13.32, 29.85], [-5.3, 8.39, 30.06], [-7.08, 8.38, 29.97], [0.1, 6.65, 30.27], [0.0, 9.46, 6.6], [0.84, 8.09, 6.83], [-0.78, 8.06, 6.84], [-3.09, 10.61, 7.17], [-1.63, 2.04, 7.43], [-1.46, 9.53, 7.47], [-3.48, 4.94, 8.05], [-3.08, 2.97, 7.97], [-6.16, 7.03, 7.95], [-5.79, 5.08, 8.14], [1.49, 8.0, 8.42], [-1.39, 7.96, 8.45], [-3.05, 7.03, 8.89], [-2.1, 2.02, 9.17], [-0.95, 9.53, 9.2], [0.05, 8.05, 9.48], [-3.06, 11.72, 9.95], [-4.05, 10.24, 10.25], [-2.12, 10.2, 10.28], [-3.09, 5.14, 10.46], [-4.48, 11.81, 10.97], [-4.78, 4.22, 11.02], [-5.79, 7.19, 11.32], [-6.18, 5.19, 11.47], [-3.11, 9.33, 11.49], [-3.48, 7.33, 11.6], [-1.42, 2.77, 11.96], [-1.71, 10.25, 12.0], [-0.02, 9.41, 12.55], [-4.06, 11.86, 12.68], [-5.24, 4.29, 12.71], [-3.12, 10.37, 13.03], [-3.12, 6.47, 13.4], [-2.14, 5.02, 13.73], [-4.06, 4.98, 13.75], [-6.22, 7.42, 13.88], [-7.91, 6.59, 14.44], [-4.52, 6.53, 14.47], [-3.49, 9.49, 14.83], [-3.12, 7.5, 14.94], [-3.08, 4.12, 14.97], [0.39, 9.66, 15.08], [-4.78, 12.62, 15.44], [-4.49, 5.03, 15.47], [-3.08, 11.73, 16.03], [-5.24, 14.17, 16.16], [-4.06, 6.6, 16.18], [-3.08, 5.15, 16.51], [0.02, 8.79, 16.88], [-7.16, 7.33, 17.2], [-5.24, 7.3, 17.22], [-3.08, 9.74, 17.35], [-1.39, 8.9, 17.91], [1.42, 8.85, 17.95], [-2.71, 4.27, 18.3], [0.02, 9.81, 18.42], [-6.22, 6.43, 18.44], [-3.49, 11.98, 18.56], [-7.62, 7.4, 18.91], [-4.81, 7.35, 18.95], [-3.12, 6.51, 19.5], [-0.96, 8.95, 19.64], [0.96, 8.92, 19.66], [-6.22, 7.46, 19.98], [-3.12, 11.1, 20.35], [-2.14, 9.64, 20.68], [-0.96, 2.08, 20.7], [-3.12, 4.52, 20.83], [-1.71, 11.22, 21.39], [-4.52, 11.16, 21.42], [-6.59, 6.59, 21.78], [-3.12, 12.13, 21.89], [-3.08, 8.75, 21.92], [-5.81, 14.29, 22.03], [-1.68, 9.72, 22.39], [-1.39, 2.13, 22.42], [0.02, 8.82, 22.98], [-2.14, 11.27, 23.11], [-4.06, 11.23, 23.13], [-3.08, 9.78, 23.46], [-3.08, 5.88, 23.83], [-4.06, 4.43, 24.15], [-2.14, 4.39, 24.18], [-6.18, 6.83, 24.31], [-4.49, 6.0, 24.86], [-4.78, 13.47, 24.9], [-2.72, 8.9, 25.27], [-3.08, 6.92, 25.36], [-3.12, 3.53, 25.4], [-0.4, 9.08, 25.55], [-4.53, 4.5, 25.87], [-4.82, 11.97, 25.91], [-3.11, 11.12, 26.45], [-4.04, 6.05, 26.59], [-5.23, 13.55, 26.6], [-3.13, 4.53, 26.95], [-0.01, 8.21, 27.37], [-5.19, 6.8, 27.61], [-7.12, 6.74, 27.6], [-3.07, 9.28, 27.98], [1.44, 8.3, 28.4], [-1.41, 8.26, 28.48], [-3.48, 3.69, 28.84], [0.01, 9.21, 28.94], [-6.15, 5.87, 28.83], [-2.7, 11.41, 29.19], [-4.71, 6.88, 29.31], [-7.6, 6.8, 29.29], [-3.08, 5.8, 29.85], [0.96, 8.23, 30.1], [-0.83, 8.2, 30.18], [-6.16, 6.85, 30.28], [-2.31, 4.12, 41.6], [-1.34, 10.25, 41.6], [0.01, 9.78, 39.63], [-3.67, 4.6, 39.63], [-2.31, 4.12, 37.67], [-1.34, 10.25, 37.67], [0.01, 9.79, 35.67], [-3.66, 4.59, 35.68], [-2.28, 4.13, 33.64], [-1.33, 10.25, 33.66], [0.05, 9.78, 31.6], [-3.62, 4.58, 31.74], [-0.76, 7.89, 41.6], [-2.89, 6.48, 41.6], [-1.54, 6.01, 39.63], [-2.12, 8.36, 39.63], [-0.76, 7.89, 37.67], [-2.89, 6.48, 37.67], [-1.55, 6.0, 35.68], [-2.13, 8.37, 35.71], [-0.81, 7.9, 33.78], [-2.91, 6.47, 33.68], [-1.49, 6.07, 31.68], [-2.11, 8.39, 31.83], [-3.48, 8.83, 41.6], [-5.61, 7.42, 41.6], [-4.25, 6.95, 39.63], [-4.83, 9.3, 39.63], [-3.48, 8.83, 37.67], [-5.61, 7.42, 37.67], [-4.24, 6.94, 35.7], [-4.84, 9.3, 35.69], [-3.48, 8.84, 33.73], [-5.59, 7.4, 33.75], [-4.3, 7.0, 31.66], [-4.79, 9.34, 31.84], [-5.03, 5.07, 41.6], [-4.06, 11.19, 41.6], [-2.7, 10.72, 39.63], [-6.38, 5.54, 39.63], [-5.03, 5.07, 37.67], [-4.06, 11.19, 37.67], [-2.69, 10.72, 35.67], [-6.36, 5.53, 35.72], [-5.01, 5.04, 33.67], [-4.06, 11.18, 33.7], [-2.77, 10.66, 31.59], [-6.4, 5.49, 31.84], [-6.19, 9.78, 41.6], [-8.32, 8.36, 41.6], [-6.96, 7.89, 39.63], [-7.54, 10.25, 39.63], [-6.19, 9.78, 37.67], [-8.32, 8.36, 37.67], [-6.96, 7.9, 35.7], [-7.55, 10.25, 35.69], [-6.21, 9.79, 33.68], [-8.35, 8.38, 33.77], [-7.05, 7.85, 31.92], [-7.56, 10.17, 31.64], [-4.64, 13.54, 41.6], [-6.77, 12.13, 41.6], [-5.41, 11.66, 39.63], [-5.99, 14.01, 39.63], [-4.64, 13.54, 37.67], [-6.77, 12.13, 37.67], [-5.42, 11.65, 35.69], [-5.99, 14.01, 35.73], [-4.61, 13.51, 33.8], [-6.79, 12.11, 33.69], [-5.42, 11.65, 31.64], [-5.97, 14.02, 32.03], [0.4, 3.18, 41.6], [-1.73, 1.77, 41.6], [-0.38, 1.3, 39.63], [-0.96, 3.65, 39.63], [0.4, 3.18, 37.67], [-1.73, 1.77, 37.67], [-0.39, 1.32, 35.71], [-0.95, 3.66, 35.67], [0.4, 3.18, 33.63], [-1.71, 1.81, 33.69], [-0.39, 1.26, 31.62], [-0.86, 3.66, 31.63], [1.95, 6.95, 41.6], [-0.18, 5.54, 41.6], [1.17, 5.07, 39.63], [0.59, 7.42, 39.63], [1.95, 6.95, 37.67], [-0.18, 5.54, 37.67], [1.17, 5.06, 35.69], [0.58, 7.43, 35.72], [1.96, 6.96, 33.82], [-0.18, 5.53, 33.7], [1.19, 5.13, 31.68], [0.63, 7.48, 32.02]], "largest_force_eV_per_A": 0.044}, "notes_on_the_results": {"warnings": ["Alone, the slab of SiB₃ has states deep in its gap, as a face that isn't fully reconstructed does. Its bare levels, the dipole and the work may therefore be far from a real surface's, and so may the line-up where the crystals hardly bond."]}, "run_times": ["structure search with the learned potential PET-MAD and D3 (320 atoms): 657 s on 16 vCPUs (AMD EPYC).", "r²SCAN+rVV10 potentials and edges of a bulk crystal in our DFT code (32 atoms): 14 s on 16 vCPUs (AMD EPYC).", "HSE06 band edges of a bulk crystal in our DFT code (32 atoms): 16 s on 16 vCPUs (Intel Xeon).", "r²SCAN+rVV10 relaxation of a slab in our DFT code, 5 runs (96 to 320 atoms): 265 to 4,025 s each on 16 vCPUs (AMD EPYC, Intel Xeon).", "r²SCAN+rVV10 single point of a slab in our DFT code (320 atoms): 861 s on 60 vCPUs (AMD EPYC).", "r²SCAN+rVV10 single point of a slab in our DFT code, 2 runs (96 to 224 atoms): 183 to 268 s each on 16 vCPUs (AMD EPYC, Intel Xeon)."]}